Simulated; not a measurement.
{"material": "Pm-3m ErMg(100) on P-3m1 HfS₂(0001)", "family": "metals on semiconductors and insulators", "design": {"substrate": "HfS2", "film": "ErMg", "fit": 1}, "method": "One abrupt interface between two stoichiometric slabs in vacuum, at 0 K, with the film strained to the substrate. Indices are on the axes of each space group's standard setting. Each crystal was relaxed beforehand in r²SCAN+rVV10 in VASP. The learned potential PET-MAD ranked its faces and endings, and with D3 chose the arrangement, and but for magnetic metals and some other magnets set the film's thinning and inner displacements and each slab's far face, which DFT holds as they are. r²SCAN+rVV10 in our DFT code (PAW, 480 eV, dipole correction) relaxed up to 6 Å on each side of the interface, and the same atoms of each slab alone, for up to three pairs of endings. The values are those of the pair with the highest work of separation less the cost of its two cuts, which is the potential's less what the bare slabs gain in DFT. Band edges are those of the unstrained bulk crystals in HSE06, plus any spin–orbit shift from r²SCAN in VASP, lined up by the atoms' potentials in each slab's middle, and followed to the interface along any field there.", "check_against_measurements": {"summary": "The barriers were compared with published measurements on 249 pairs, whatever face was measured and with a pair's two barriers related by its measured gap, and were 0.45 eV off for electrons and 0.53 for holes (root mean square), with the largest misses on wide gaps. Their differences between two substrates under one metal beat predicting none, though for electrons only narrowly without the gaps of over 5 eV, but those between two metals on one substrate didn't: they were 0.44 eV off against 0.38, though 70% of those measured at 0.2 eV or more had the right sign. The works were compared with those of 62 pairs, mostly from liquid drops on ceramics or glass and then raised by 28% (the median by which the solid metals' calculated surface energies exceed their liquids' measured surface tensions), and were 0.76 J/m² too high on average, most of all on nitrides, SiC and diamond, and their differences were worse than predicting none (1.04 against 0.54 J/m²). The dipole is unchecked. Where two metals' barriers were calculated to differ by 0.65 eV or more, the measured difference was typically a third of that, so a ranking of metals is the calculation's, and may not hold in real contacts. The 25 electron barriers that were calculated at 0.6 eV or less, with 1.5 eV or more for holes, were 0.5 eV too low on average. About a fifth of the library was added after this comparison: most of its magnets, ordered alloys and semimetals, every crystal of over 24 atoms, and those with Pr, Nd or a noble gas. Eleven electron barriers with those metals, seven of them Cr's, were then 0.77 eV off, or 0.43 without Cr on BN, which was 2.2 eV too low. Three more were stopped unfinished.", "properties": {"electron barrier": {"bar": "missed, with an error in a change of substrate of 0.63 eV, against a bar of 0.40 and 1.31 for predicting no change", "least_change_taken_as_resolved": "0.65 eV"}, "hole barrier": {"bar": "missed, with an error in a change of substrate of 0.80 eV, against a bar of 0.40 and 1.71 for predicting no change", "least_change_taken_as_resolved": "0.8 eV"}}, "failed": {"a barrier's change between two metals on one substrate": "an error of 0.44 eV, against a bar of 0.40 and 0.38 for predicting no change", "work of separation": "an error in a change of 1.04 J/m², against a bar of 0.45 and 0.54 for predicting no change"}}, "known_limit": "Against measurements of liquid metals on crystals with a gap, this method's works of separation did worse than predicting no change. They are those of ideal, clean faces, and can be many times the measured ones, above all on diamond, SiC and nitrides. Where our DFT code holds a lanthanide's 4f shell in the core, it uses pslibrary's PAW files with an added f projector. That projector was set by agreement with VASP, so a repeat in VASP isn't wholly independent.", "warnings": ["The 4f electrons of Er are held in the core, as for a trivalent atom, by pslibrary's PAW files with an added f projector that was set by agreement with VASP.", "Nothing tests how far the two crystals would react in time, or whether this interface could be grown. Other faces, endings or oxygen contents can give very different values."], "caution": "Some of these results are doubtful; see the notes after them.", "substrate": {"formula": "HfS2", "space_group": "P-3m1", "lattice_lengths_A": [3.63, 3.63, 5.885], "face": "(0001)", "cells_in_the_ending": 1, "outer_planes_before_relaxing": "S, Hf at 1.4 Å, S at 2.9 Å", "on_the_relaxed_bare_face": "each element's outermost atom lies at a depth of 0.0 Å for S and 1.4 Å for Hf", "hse06_gap_eV": 1.85, "r2scan_rvv10_gap_without_spin_orbit_coupling_eV": 1.33, "spin_orbit_coupling_included": true, "bare_ionisation_energy_eV": 6.81, "bare_electron_affinity_eV": 4.96}, "film": {"formula": "ErMg", "space_group": "Pm-3m", "lattice_lengths_A": [3.749, 3.749, 3.749], "face": "(100)", "cells_in_the_ending": 1, "outer_planes_before_relaxing": "Er, Mg at 1.9 Å", "on_the_relaxed_bare_face": "each element's outermost atom lies at a depth of 0.0 Å for Er and 1.8 Å for Mg", "note": "The lattice lengths are the unstrained crystal's, and the bare levels the strained film's.", "bare_work_function_eV": 3.07}, "fit": "5 cells of ErMg(100) on 6 of HfS₂(0001), with [010] along [11-20], in 68.5 Å² and 112 atoms; the film is strained by +0.6% and −3.2% in the plane and +1.7% along its normal", "values": {"electron_barrier_eV": 0.24, "hole_barrier_eV": 1.6, "work_of_separation_J_per_m2": 2.29, "shortest_distance_across_A": 2.61, "interface_dipole_eV": -2.13}, "standard_errors": {"electron_barrier_eV": 0.2, "hole_barrier_eV": 0.2, "interface_dipole_eV": 0.2}, "definitions": {"electron_barrier_eV": "The substrate's conduction edge less the Fermi level.", "hole_barrier_eV": "The Fermi level less the substrate's valence edge.", "work_of_separation_J_per_m2": "The energy to part the interface into two relaxed slabs, with the film still strained.", "shortest_distance_across_A": "The shortest distance between an atom of the substrate and one of the film.", "interface_dipole_eV": "How far joining raises the film's levels against the substrate's, from where a common vacuum level puts them.", "standard_errors": "Rough allowances for tied endings, a field in a slab, charge in r²SCAN's bands or a semimetal's gap on the k-mesh. They aren't statistical, and leave out the method's own error."}, "search": ["the learned potential PET-MAD, with D3's dispersion, relaxed 32 placings of 2 pairs of endings, and has a work of separation of 2.32 J/m² for this one", "HfS₂ ends, before relaxing and in one cell of its face, in S, Hf at 1.4 Å, S at 2.9 Å", "ErMg ends, before relaxing and in one cell of its face, in Er, Mg at 1.9 Å", "the potential has no spin, and was given Y in place of Er"], "other_endings": ["in the same DFT with ErMg ending in Mg, Er at 1.9 Å, which ranks 1.48 J/m² behind: electron barrier 0.22 eV, hole barrier 1.62 eV, dipole −1.66 eV and work of separation 0.83 J/m², with a bare work function of 3.52 eV for ErMg and Mg–S nearest across (its joined cell's furthest atom, of Mg, moved 0.51 Å; less sure, for charge in r²SCAN's own bands)"], "bonding": "shortest distance across 2.61 Å (Er–S, the film's atom first); contacts within 1.17 times their covalent radii and 0.7 Å of both atoms' shortest: Er–S 21.9 per nm² at 2.61–2.85 Å", "structure": {"cell_A": [[3.63, 0.0, 0.0], [0.0, 18.861, 0.0], [0.0, 0.0, 50.4]], "symbols": "S Hf S S Hf S S Hf S S Hf S S Hf S S Hf S S Hf S S Hf S S Hf S S Hf S S Hf S S Hf S S Hf S S Hf S S Hf S S Hf S S Hf S S Hf S S Hf S S Hf S S Hf S S Hf S S Hf S S Hf S Mg Er Mg Er Mg Er Mg Er Mg Er Mg Er Mg Er Mg Er Mg Er Mg Er Mg Er Mg Er Mg Er Mg Er Mg Er Mg Er Mg Er Mg Er Mg Er Mg Er", "substrate_atoms": 72, "positions_from_the_learned_potential_A": [[1.81, 1.04, 7.03], [3.62, 18.85, 8.47], [3.63, 2.09, 9.9], [1.81, 1.05, 12.91], [0.0, 0.0, 14.35], [-0.0, 2.1, 15.79], [1.81, 1.05, 18.8], [0.0, 0.0, 20.24], [-0.0, 2.1, 21.67], [1.82, 1.16, 24.49], [3.63, 0.03, 25.81], [0.01, 1.99, 27.58], [3.63, 4.18, 7.03], [1.81, 3.13, 8.47], [1.81, 5.23, 9.9], [3.63, 4.19, 12.91], [1.81, 3.14, 14.35], [1.81, 5.24, 15.79], [3.63, 4.19, 18.8], [1.81, 3.14, 20.24], [1.81, 5.24, 21.67], [0.01, 4.3, 24.71], [1.82, 3.17, 26.02], [1.83, 5.08, 27.7], [1.81, 7.33, 7.03], [3.62, 6.27, 8.47], [3.63, 8.38, 9.9], [1.81, 7.33, 12.91], [-0.0, 6.29, 14.35], [-0.0, 8.38, 15.79], [1.81, 7.33, 18.8], [-0.0, 6.29, 20.24], [-0.0, 8.38, 21.67], [1.83, 7.4, 24.9], [0.01, 6.34, 26.27], [0.02, 8.33, 27.87], [3.63, 10.47, 7.03], [1.81, 9.42, 8.47], [1.81, 11.52, 9.9], [3.63, 10.48, 12.91], [1.81, 9.43, 14.35], [1.81, 11.53, 15.79], [3.63, 10.48, 18.8], [1.81, 9.43, 20.24], [1.81, 11.53, 21.67], [0.02, 10.43, 24.92], [1.83, 9.47, 26.41], [1.83, 11.69, 27.8], [1.81, 13.61, 7.03], [3.62, 12.56, 8.47], [3.63, 14.66, 9.9], [1.81, 13.62, 12.91], [-0.0, 12.57, 14.35], [-0.0, 14.67, 15.79], [1.81, 13.62, 18.8], [-0.0, 12.57, 20.24], [-0.0, 14.67, 21.67], [1.83, 13.49, 24.68], [0.02, 12.57, 26.24], [0.01, 14.92, 27.5], [3.63, 16.76, 7.03], [1.81, 15.7, 8.47], [1.81, 17.81, 9.9], [3.63, 16.77, 12.91], [1.81, 15.72, 14.35], [1.81, 17.81, 15.79], [3.63, 16.77, 18.8], [1.81, 15.72, 20.24], [1.81, 17.81, 21.67], [0.0, 16.77, 24.48], [1.82, 15.66, 25.86], [1.81, 17.87, 27.36], [0.03, 16.32, 43.37], [1.84, 18.21, 41.35], [0.03, 16.32, 39.38], [1.84, 18.21, 37.44], [0.03, 16.32, 35.53], [1.85, 18.15, 33.38], [0.03, 16.03, 31.47], [3.62, 18.49, 29.27], [0.03, 12.55, 43.37], [1.84, 14.44, 41.35], [0.03, 12.55, 39.38], [1.84, 14.44, 37.44], [0.03, 12.55, 35.53], [1.84, 14.45, 33.67], [0.02, 12.72, 31.66], [1.83, 14.03, 29.27], [0.03, 8.78, 43.37], [1.84, 10.66, 41.35], [0.03, 8.78, 39.38], [1.84, 10.66, 37.44], [0.03, 8.78, 35.53], [1.84, 10.68, 33.48], [0.02, 8.59, 31.77], [0.02, 10.56, 29.37], [0.03, 5.01, 43.37], [1.84, 6.89, 41.35], [0.03, 5.01, 39.38], [1.84, 6.89, 37.44], [0.03, 5.01, 35.53], [1.84, 6.82, 33.65], [0.03, 5.04, 31.52], [1.83, 7.08, 29.46], [0.03, 1.23, 43.37], [1.84, 3.12, 41.35], [0.03, 1.23, 39.38], [1.84, 3.12, 37.44], [0.03, 1.23, 35.53], [1.85, 3.2, 33.64], [0.05, 1.46, 31.75], [1.83, 2.99, 29.53]], "relaxed_positions_A": [[1.81, 1.04, 7.03], [3.62, 18.85, 8.47], [3.63, 2.09, 9.9], [1.81, 1.05, 12.91], [0.0, 0.0, 14.35], [0.0, 2.1, 15.79], [1.81, 1.05, 18.8], [0.0, 0.0, 20.24], [0.0, 2.1, 21.67], [1.82, 1.18, 24.55], [3.64, 0.08, 25.89], [0.01, 2.02, 27.66], [3.63, 4.18, 7.03], [1.81, 3.13, 8.47], [1.81, 5.23, 9.9], [3.63, 4.19, 12.91], [1.81, 3.14, 14.35], [1.81, 5.24, 15.79], [3.63, 4.19, 18.8], [1.81, 3.14, 20.24], [1.81, 5.24, 21.67], [0.01, 4.28, 24.73], [1.83, 3.21, 26.08], [1.83, 5.1, 27.75], [1.81, 7.33, 7.03], [3.62, 6.27, 8.47], [3.63, 8.38, 9.9], [1.81, 7.33, 12.91], [0.0, 6.29, 14.35], [0.0, 8.38, 15.79], [1.81, 7.33, 18.8], [0.0, 6.29, 20.24], [0.0, 8.38, 21.67], [1.83, 7.34, 24.9], [0.01, 6.32, 26.31], [0.01, 8.34, 27.89], [3.63, 10.47, 7.03], [1.81, 9.42, 8.47], [1.81, 11.52, 9.9], [3.63, 10.48, 12.91], [1.81, 9.43, 14.35], [1.81, 11.53, 15.79], [3.63, 10.48, 18.8], [1.81, 9.43, 20.24], [1.81, 11.53, 21.67], [0.01, 10.4, 24.89], [1.83, 9.41, 26.36], [1.83, 11.65, 27.77], [1.81, 13.61, 7.03], [3.62, 12.56, 8.47], [3.63, 14.66, 9.9], [1.81, 13.62, 12.91], [0.0, 12.57, 14.35], [0.0, 14.67, 15.79], [1.81, 13.62, 18.8], [0.0, 12.57, 20.24], [0.0, 14.67, 21.67], [1.83, 13.52, 24.7], [0.01, 12.55, 26.22], [0.01, 14.86, 27.56], [3.63, 16.76, 7.03], [1.81, 15.7, 8.47], [1.81, 17.81, 9.9], [3.63, 16.77, 12.91], [1.81, 15.72, 14.35], [1.81, 17.81, 15.79], [3.63, 16.77, 18.8], [1.81, 15.72, 20.24], [1.81, 17.81, 21.67], [0.01, 16.8, 24.58], [1.83, 15.65, 25.94], [1.82, 17.87, 27.43], [0.02, 16.34, 43.15], [1.84, 18.22, 41.13], [0.02, 16.33, 39.16], [1.84, 18.22, 37.22], [0.02, 16.34, 35.32], [1.84, 18.13, 33.24], [0.02, 16.03, 31.4], [3.64, 18.53, 29.26], [0.02, 12.56, 43.15], [1.84, 14.45, 41.13], [0.02, 12.56, 39.16], [1.84, 14.45, 37.22], [0.02, 12.56, 35.32], [1.84, 14.46, 33.58], [0.02, 12.71, 31.61], [1.83, 13.96, 29.27], [0.02, 8.79, 43.15], [1.84, 10.68, 41.13], [0.02, 8.79, 39.16], [1.84, 10.68, 37.22], [0.02, 8.79, 35.32], [1.84, 10.7, 33.35], [0.02, 8.64, 31.7], [0.01, 10.6, 29.32], [0.02, 5.02, 43.15], [1.84, 6.9, 41.13], [0.02, 5.02, 39.16], [1.84, 6.9, 37.22], [0.02, 5.02, 35.32], [1.84, 6.82, 33.55], [0.02, 5.05, 31.48], [1.83, 7.1, 29.46], [0.02, 1.25, 43.15], [1.84, 3.13, 41.13], [0.02, 1.25, 39.16], [1.84, 3.13, 37.22], [0.02, 1.25, 35.32], [1.84, 3.25, 33.53], [0.02, 1.46, 31.71], [1.83, 3.01, 29.53]], "largest_force_eV_per_A": 0.035}, "notes_on_the_results": {"warnings": ["The Fermi level has reached r²SCAN's own conduction band, whose carriers hold it back, so the barriers are less sure. The edges are read just behind the relaxed atoms.", "The joined cell has rearranged, moving an atom of Er in ErMg by 1.9 Å, and another search could end elsewhere."]}, "run_times": ["structure search with the learned potential PET-MAD and D3 (112 atoms): 180 s on 16 vCPUs (AMD EPYC).", "r²SCAN+rVV10 potentials and edges of a bulk crystal in our DFT code (3 atoms): 5 s on 16 vCPUs (AMD EPYC).", "HSE06 band edges of a bulk crystal in our DFT code (3 atoms): 8 s on 16 vCPUs (AMD EPYC).", "r²SCAN+rVV10 relaxation of a slab in our DFT code, 5 runs (40 to 112 atoms): 40 to 1,251 s each on 16 vCPUs (AMD EPYC, Intel Xeon).", "r²SCAN+rVV10 single point of a slab in our DFT code, 5 runs (40 to 112 atoms): 21 to 471 s each on 16 vCPUs (AMD EPYC, Intel Xeon)."]}